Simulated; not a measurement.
{"series": "Sb clusters on Ta(110)", "what_changes": "the number of atoms", "about": "These values are gathered from the members' own records, and the series may have further members that aren't given here. A pair of members is compared in the methods that have both. The methods disagree on it if two put it in opposite orders, each by more than any stated margin, and it's otherwise too close to tell if one is within that margin. Signs are counted likewise. A percentage is null where the mean size is within the margin. Agreement between methods doesn't show that they're right.", "quantities": [{"quantity": "binding of the last atom, against a lone adatom, in eV", "methods_and_checks": ["Slab DFT in our DFT code, on the lowest flat and heaped clusters that a search with learned potentials and DFT found. Each semilocal method relaxed those, and any hybrid's or VASP's values are single points. A positive binding is a gain. One that breaks or much stretches a bond of the slab counts as reacted, and is used only where no other was found, or where most clusters react. A cluster is heaped if an atom sits on top of others, or stands over 1.2 Å above one and clearly further from the slab, so an upright one counts. Any other is called flat, and can be tilted, puckered or even three-dimensional. Either may be a saddle. This method missed our own marks against measurements. In r²SCAN+rVV10, dimers' binding on metals had a median error of 47% (0.09 eV; always guessing the measured median gives 34%), too strong in 6 of 14, with the right sign in 10 of 11 changes over 0.1 eV. Lone atoms' binding, nearly all on metals, had a median error of 26% (0.53 eV; always guessing the measured median gives 15%), too strong in 21 of 26, with the right sign in 48 of 62 changes over 0.1 eV. Whether the flat cluster of six is the lower gave the observed wetting in 50 of 59 pairs, and wrongly said 'wets' in 9 and 'does not wet' in 0, while guessing that metals alone are wetted gets 50. No nitride, silica or passivated face was among these. The search can miss a form's lowest cluster, and the slab, its mesh or a sheet's cell can be too small. A search of twice the effort from another seed, on 25 random pairs whose surface mostly stays intact, ended over 0.1 eV lower for 8 of 129 structures and as much higher for 1 (by at most 1.2 eV, or 11% of that one's binding against free atoms). It found 6 forms that the first hadn't, and missed 3. With a denser mesh (and a metal one layer thicker) or a wider sheet, the binding per atom of 12 clusters of four against free atoms moved by at most 0.09 eV (2%). Heaped less flat moved by at most 0.11 eV (10% of its mean size), but for one case whose new search missed the lowest heap, by 2.0 eV."], "members": [{"member": "2 atoms", "r²SCAN+rVV10": -0.04, "RPBE": -0.04, "PBEsol": 0.04}, {"member": "3 atoms", "r²SCAN+rVV10": -0.01, "RPBE": -0.04, "PBEsol": 0.06}, {"member": "4 atoms", "note": "Its own record lists doubts.", "r²SCAN+rVV10": -0.04, "RPBE": -0.06, "PBEsol": 0.01}, {"member": "5 atoms", "r²SCAN+rVV10": 0.09, "RPBE": 0.03, "PBEsol": 0.13}, {"member": "6 atoms", "r²SCAN+rVV10": -0.26, "RPBE": -0.26, "PBEsol": -0.18}], "agreement": {"margin": 0.05, "all methods": {"on_each_member's_sign": {"agree": 1, "disagree": 0, "too_close_to_tell": 4}, "on_each_pair's_order": {"agree": 7, "disagree": 0, "too_close_to_tell": 3}}, "RPBE against r²SCAN+rVV10": {"on_each_member's_sign": {"agree": 1, "disagree": 0, "too_close_to_tell": 4}, "on_each_pair's_order": {"agree": 7, "disagree": 0, "too_close_to_tell": 3}, "mean_difference": -0.022, "mean_absolute_difference_as_percent_of_the_mean_size": 25.0, "mean_absolute_difference_in_changes_between_members_as_percent_of_their_mean_size": 20.5}, "PBEsol against r²SCAN+rVV10": {"on_each_member's_sign": {"agree": 2, "disagree": 0, "too_close_to_tell": 3}, "on_each_pair's_order": {"agree": 7, "disagree": 0, "too_close_to_tell": 3}, "mean_difference": 0.064, "mean_absolute_difference_as_percent_of_the_mean_size": 72.7, "mean_absolute_difference_in_changes_between_members_as_percent_of_their_mean_size": 15.1}}}, {"quantity": "heaped less flat, for the whole cluster (positive if flat is lower), in eV", "methods_and_checks": ["Slab DFT in our DFT code, on the lowest flat and heaped clusters that a search with learned potentials and DFT found. Each semilocal method relaxed those, and any hybrid's or VASP's values are single points. A positive binding is a gain. One that breaks or much stretches a bond of the slab counts as reacted, and is used only where no other was found, or where most clusters react. A cluster is heaped if an atom sits on top of others, or stands over 1.2 Å above one and clearly further from the slab, so an upright one counts. Any other is called flat, and can be tilted, puckered or even three-dimensional. Either may be a saddle. This method missed our own marks against measurements. In r²SCAN+rVV10, dimers' binding on metals had a median error of 47% (0.09 eV; always guessing the measured median gives 34%), too strong in 6 of 14, with the right sign in 10 of 11 changes over 0.1 eV. Lone atoms' binding, nearly all on metals, had a median error of 26% (0.53 eV; always guessing the measured median gives 15%), too strong in 21 of 26, with the right sign in 48 of 62 changes over 0.1 eV. Whether the flat cluster of six is the lower gave the observed wetting in 50 of 59 pairs, and wrongly said 'wets' in 9 and 'does not wet' in 0, while guessing that metals alone are wetted gets 50. No nitride, silica or passivated face was among these. The search can miss a form's lowest cluster, and the slab, its mesh or a sheet's cell can be too small. A search of twice the effort from another seed, on 25 random pairs whose surface mostly stays intact, ended over 0.1 eV lower for 8 of 129 structures and as much higher for 1 (by at most 1.2 eV, or 11% of that one's binding against free atoms). It found 6 forms that the first hadn't, and missed 3. With a denser mesh (and a metal one layer thicker) or a wider sheet, the binding per atom of 12 clusters of four against free atoms moved by at most 0.09 eV (2%). Heaped less flat moved by at most 0.11 eV (10% of its mean size), but for one case whose new search missed the lowest heap, by 2.0 eV."], "members": [{"member": "5 atoms", "r²SCAN+rVV10": 5.26, "RPBE": 4.53, "PBEsol": 4.93}, {"member": "6 atoms", "r²SCAN+rVV10": 5.12, "RPBE": 4.4, "PBEsol": 4.8}], "agreement": {"margin": 0.05, "all methods": {"on_each_member's_sign": {"agree": 2, "disagree": 0}, "on_each_pair's_order": {"agree": 1, "disagree": 0}}, "RPBE against r²SCAN+rVV10": {"on_each_member's_sign": {"agree": 2, "disagree": 0}, "on_each_pair's_order": {"agree": 1, "disagree": 0}, "mean_difference": -0.725, "mean_absolute_difference_as_percent_of_the_mean_size": 14.0, "mean_absolute_difference_in_changes_between_members_as_percent_of_their_mean_size": 7.1}, "PBEsol against r²SCAN+rVV10": {"on_each_member's_sign": {"agree": 2, "disagree": 0}, "on_each_pair's_order": {"agree": 1, "disagree": 0}, "mean_difference": -0.325, "mean_absolute_difference_as_percent_of_the_mean_size": 6.3, "mean_absolute_difference_in_changes_between_members_as_percent_of_their_mean_size": 7.1}}}]}